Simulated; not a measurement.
{"material": "C2/c Nb₂O₅(100) on P2₁/m TiS₃(001)", "family": "junctions of semiconductors and insulators", "design": {"substrate": "TiS3", "film": "Nb2O5", "fit": 1}, "method": "One abrupt interface between two stoichiometric slabs in vacuum, at 0 K, with the film strained to the substrate. Indices are on the axes of each space group's standard setting. Each crystal was relaxed beforehand in r²SCAN+rVV10 in VASP. The learned potential PET-MAD ranked its faces and endings, and with D3 chose the arrangement, and but for magnetic metals and some other magnets set the film's thinning and inner displacements and each slab's far face, which DFT holds as they are. r²SCAN+rVV10 in our DFT code (PAW, 480 eV, dipole correction) relaxed up to 6 Å on each side of the interface, and the same atoms of each slab alone, for up to three pairs of endings. The values are those of the pair with the highest work of separation less the cost of its two cuts, which is the potential's less what the bare slabs gain in DFT. Band edges are those of the unstrained bulk crystals in HSE06, plus any spin–orbit shift from r²SCAN in VASP, lined up by the atoms' potentials in each slab's middle, and followed to the interface along any field there.", "check_against_measurements": {"summary": "The valence offsets were compared with published measurements on 103 pairs, whatever face was measured, and the conduction offsets on 40, many of them derived from measured gaps. They were 0.91 and 0.93 eV off (root mean square). Half of the valence offsets were within 0.38 eV, but 19 missed by over 1 eV, and the worst by 3.9 eV. Sorted afterwards, those with a face that is said to be made neutral by a partly filled plane, or with a warning of a field, did no better than predicting no change, and those with a gap of over 6 eV were about 1.2 eV off. The work and the dipole are unchecked. About a fifth of the library was added after this comparison: most of its magnets, ordered alloys and semimetals, every crystal of over 24 atoms, and those with Pr, Nd or a noble gas.", "properties": {"valence offset": {"bar": "missed, with a mean error in a change of 0.92 eV, against a bar of 0.35 and 1.76 for predicting no change", "least_change_taken_as_resolved": "0.95 eV"}, "conduction offset": {"bar": "missed, with a mean error in a change of 0.70 eV, against a bar of 0.35 and 1.42 for predicting no change", "least_change_taken_as_resolved": "0.95 eV"}}}, "known_limit": "Our DFT code often warns that a k-mesh, which is shifted off Γ, lacks the crystal's symmetry. For 107 bulk crystals with that warning, the HSE06 gaps were within 0.1 eV of VASP's. Its effect on the slabs is untested.", "warnings": ["Nothing tests how far the two crystals would react in time, or whether this interface could be grown. Other faces, endings or oxygen contents can give very different values."], "caution": "Some of these results are doubtful; see the notes after them.", "substrate": {"formula": "TiS3", "space_group": "P2_1/m", "lattice_lengths_A": [4.988, 3.403, 8.81], "face": "(001)", "cells_in_the_ending": 1, "outer_planes_before_relaxing": "S₂, Ti at 1.5 Å, S at 2.4 Å", "on_the_relaxed_bare_face": "each element's outermost atom lies at a depth of 0.0 Å for S and 1.5 Å for Ti", "hse06_gap_eV": 1.09, "r2scan_rvv10_gap_without_spin_orbit_coupling_eV": 0.49, "spin_orbit_coupling_included": false, "bare_ionisation_energy_eV": 5.85, "bare_electron_affinity_eV": 4.76}, "film": {"formula": "Nb2O5", "space_group": "C2/c", "lattice_lengths_A": [12.77, 4.868, 5.545], "face": "(100)", "cells_in_the_ending": 1, "outer_planes_before_relaxing": "O₂, Nb₂ at 0.8 Å, O₂ at 1.2 Å, O₂ at 2.5 Å", "on_the_relaxed_bare_face": "each element's outermost atom lies at a depth of 0.0 Å for O and 0.7 Å for Nb", "note": "The lattice lengths are the unstrained crystal's, and the bare levels the strained film's.", "hse06_gap_eV": 4.11, "r2scan_rvv10_gap_without_spin_orbit_coupling_eV": 3.09, "spin_orbit_coupling_included": true, "bare_ionisation_energy_eV": 8.63, "bare_electron_affinity_eV": 4.52}, "fit": "3 cells of Nb₂O₅(100) on 5 of TiS₃(001), with [010] along [100], in 84.9 Å² and 246 atoms; the film is strained by +2.5% and +2.3% in the plane and −1.6% along its normal", "values": {"valence_offset_eV": -2.19, "conduction_offset_eV": 0.83, "work_of_separation_J_per_m2": 0.38, "shortest_distance_across_A": 3.01, "interface_dipole_eV": 0.59, "alignment": "straddling (type I), with the lower conduction edge in TiS₃ and the higher valence edge in TiS₃"}, "standard_errors": {}, "definitions": {"valence_offset_eV": "The film's valence edge less the substrate's.", "conduction_offset_eV": "The film's conduction edge less the substrate's.", "work_of_separation_J_per_m2": "The energy to part the interface into two relaxed slabs, with the film still strained.", "shortest_distance_across_A": "The shortest distance between an atom of the substrate and one of the film.", "interface_dipole_eV": "How far joining raises the film's levels against the substrate's, from where a common vacuum level puts them."}, "search": ["the learned potential PET-MAD, with D3's dispersion, relaxed 32 placings, and has a work of separation of 0.40 J/m² for this one", "TiS₃ ends, before relaxing and in one cell of its face, in S₂, Ti at 1.5 Å, S at 2.4 Å", "Nb₂O₅ ends, before relaxing and in one cell of its face, in O₂, Nb₂ at 0.8 Å, O₂ at 1.2 Å, O₂ at 2.5 Å"], "other_endings": [], "bonding": "shortest distance across 3.01 Å (O–S, the film's atom first); contacts within 1.17 times their covalent radii and 0.7 Å of both atoms' shortest: Nb–S 2.4 per nm² at 3.08–3.09 Å", "structure": {"cell_A": [[0.0, 4.988, 0.0], [-17.014, 0.0, 0.0], [0.0, 0.0, 56.0]], "symbols": "S S Ti S S Ti S S S S Ti S S Ti S S S S Ti S S Ti S S S S Ti S S Ti S S S S Ti S S Ti S S S S Ti S S Ti S S S S Ti S S Ti S S S S Ti S S Ti S S S S Ti S S Ti S S S S Ti S S Ti S S S S Ti S S Ti S S S S Ti S S Ti S S S S Ti S S Ti S S S S Ti S S Ti S S S S Ti S S Ti S S O O Nb Nb O O O O O O Nb Nb O O O O Nb Nb O O O O O O Nb Nb O O O O Nb Nb O O O O O O Nb Nb O O O O Nb Nb O O O O O O Nb Nb O O O O Nb Nb O O O O O O Nb Nb O O O O Nb Nb O O O O O O Nb Nb O O O O Nb Nb O O O O O O Nb Nb O O O O Nb Nb O O O O O O Nb Nb O O O O Nb Nb O O O O O O Nb Nb O O", "substrate_atoms": 120, "positions_from_the_learned_potential_A": [[-12.76, 4.88, 6.57], [-12.77, 1.92, 6.57], [-11.06, 0.9, 8.07], [-11.06, 3.4, 8.97], [-12.76, 0.9, 9.83], [-12.76, 3.39, 10.73], [-11.06, 2.37, 12.22], [-11.06, 4.4, 12.24], [-12.76, 1.03, 15.28], [-12.76, 3.06, 15.31], [-11.06, 2.03, 16.79], [-11.06, 4.53, 17.69], [-12.76, 2.03, 18.57], [-12.76, 4.53, 19.46], [-11.06, 3.51, 20.95], [-11.06, 0.55, 20.98], [-12.76, 2.17, 24.02], [-12.76, 4.2, 24.04], [-11.06, 3.17, 25.53], [-11.05, 0.69, 26.41], [-12.75, 3.17, 27.29], [-12.74, 0.69, 28.19], [-11.05, 4.55, 29.56], [-11.03, 1.57, 29.82], [-9.35, 4.88, 6.57], [-9.36, 1.92, 6.57], [-7.66, 0.9, 8.07], [-7.66, 3.4, 8.97], [-9.36, 0.9, 9.83], [-9.36, 3.39, 10.73], [-7.66, 2.37, 12.22], [-7.66, 4.4, 12.24], [-9.36, 1.03, 15.28], [-9.36, 3.06, 15.31], [-7.66, 2.03, 16.79], [-7.66, 4.53, 17.69], [-9.36, 2.03, 18.57], [-9.36, 4.53, 19.46], [-7.66, 3.51, 20.95], [-7.66, 0.55, 20.98], [-9.36, 2.17, 24.02], [-9.36, 4.2, 24.04], [-7.66, 3.17, 25.53], [-7.66, 0.66, 26.42], [-9.36, 3.17, 27.29], [-9.36, 0.67, 28.19], [-7.68, 4.76, 29.82], [-7.68, 1.78, 29.55], [-5.95, 4.88, 6.57], [-5.96, 1.92, 6.57], [-4.25, 0.9, 8.07], [-4.25, 3.4, 8.97], [-5.95, 0.9, 9.83], [-5.96, 3.39, 10.73], [-4.25, 2.37, 12.22], [-4.25, 4.4, 12.24], [-5.96, 1.03, 15.28], [-5.96, 3.06, 15.31], [-4.25, 2.03, 16.79], [-4.25, 4.53, 17.69], [-5.96, 2.03, 18.57], [-5.96, 4.53, 19.46], [-4.25, 3.51, 20.95], [-4.25, 0.55, 20.98], [-5.96, 2.17, 24.02], [-5.96, 4.2, 24.04], [-4.25, 3.17, 25.53], [-4.26, 0.69, 26.42], [-5.96, 3.17, 27.29], [-5.97, 0.67, 28.19], [-4.27, 4.56, 29.55], [-4.32, 1.59, 29.8], [-2.55, 4.88, 6.57], [-2.56, 1.92, 6.57], [-0.85, 0.9, 8.07], [-0.85, 3.4, 8.97], [-2.55, 0.9, 9.83], [-2.55, 3.39, 10.73], [-0.85, 2.37, 12.22], [-0.85, 4.4, 12.24], [-2.55, 1.03, 15.28], [-2.55, 3.06, 15.31], [-0.85, 2.03, 16.79], [-0.85, 4.53, 17.69], [-2.55, 2.03, 18.57], [-2.55, 4.53, 19.46], [-0.85, 3.51, 20.95], [-0.85, 0.55, 20.98], [-2.55, 2.17, 24.02], [-2.55, 4.2, 24.04], [-0.85, 3.17, 25.53], [-0.85, 0.67, 26.43], [-2.55, 3.17, 27.29], [-2.56, 0.68, 28.19], [-0.88, 4.66, 29.69], [-0.81, 1.7, 29.63], [-16.16, 4.88, 6.57], [-16.17, 1.92, 6.57], [-14.46, 0.9, 8.07], [-14.46, 3.4, 8.97], [-16.16, 0.9, 9.83], [-16.16, 3.39, 10.73], [-14.46, 2.37, 12.22], [-14.46, 4.4, 12.24], [-16.16, 1.03, 15.28], [-16.16, 3.06, 15.31], [-14.46, 2.03, 16.79], [-14.46, 4.53, 17.69], [-16.16, 2.03, 18.57], [-16.16, 4.53, 19.46], [-14.46, 3.51, 20.95], [-14.46, 0.55, 20.98], [-16.16, 2.17, 24.02], [-16.16, 4.2, 24.04], [-14.46, 3.17, 25.53], [-14.45, 0.67, 26.42], [-16.16, 3.17, 27.29], [-16.15, 0.66, 28.19], [-14.38, 4.73, 29.77], [-14.46, 1.76, 29.59], [-6.88, 3.07, 49.42], [-9.72, 3.23, 49.43], [-8.51, 2.02, 48.71], [-11.35, 4.3, 48.7], [-9.81, 0.68, 48.75], [-6.97, 0.63, 48.76], [-11.26, 3.77, 46.9], [-8.43, 2.55, 46.9], [-9.35, 0.39, 45.56], [-6.52, 0.94, 45.55], [-10.79, 4.4, 45.15], [-7.96, 1.92, 45.16], [-7.09, 3.5, 44.4], [-9.92, 2.82, 44.39], [-11.01, 0.33, 43.3], [-8.19, 1.01, 43.3], [-7.32, 4.42, 42.53], [-10.14, 1.9, 42.53], [-8.76, 3.45, 42.14], [-11.59, 2.89, 42.15], [-9.61, 1.24, 40.82], [-6.79, 0.1, 40.82], [-7.66, 2.88, 39.49], [-10.5, 3.43, 39.48], [-9.1, 1.91, 39.1], [-11.94, 4.43, 39.1], [-11.07, 1.01, 38.33], [-8.23, 0.33, 38.33], [-9.33, 2.83, 37.21], [-12.16, 3.49, 37.22], [-11.29, 1.92, 36.45], [-8.46, 4.41, 36.45], [-7.07, 0.94, 36.06], [-9.9, 0.4, 36.07], [-8.01, 3.81, 34.68], [-10.84, 2.52, 34.68], [-12.24, 0.61, 32.86], [-9.38, 0.74, 32.83], [-7.86, 4.31, 32.86], [-10.72, 2.02, 32.85], [-9.54, 3.29, 32.16], [-6.68, 3.04, 32.21], [-1.21, 3.07, 49.42], [-4.05, 3.23, 49.43], [-2.84, 2.02, 48.71], [-5.67, 4.3, 48.7], [-4.14, 0.68, 48.75], [-1.3, 0.63, 48.76], [-5.59, 3.77, 46.9], [-2.76, 2.55, 46.9], [-3.68, 0.39, 45.56], [-0.85, 0.94, 45.55], [-5.12, 4.4, 45.15], [-2.29, 1.92, 45.16], [-1.42, 3.5, 44.4], [-4.25, 2.82, 44.39], [-5.34, 0.33, 43.3], [-2.52, 1.01, 43.3], [-1.64, 4.42, 42.53], [-4.47, 1.9, 42.53], [-3.09, 3.45, 42.14], [-5.92, 2.89, 42.15], [-3.94, 1.24, 40.82], [-1.12, 0.1, 40.82], [-1.99, 2.88, 39.49], [-4.83, 3.43, 39.48], [-3.43, 1.91, 39.1], [-6.27, 4.43, 39.1], [-5.4, 1.01, 38.33], [-2.55, 0.33, 38.33], [-3.67, 2.83, 37.24], [-6.5, 3.5, 37.22], [-5.63, 1.92, 36.48], [-2.8, 4.41, 36.5], [-1.4, 0.94, 36.07], [-4.24, 0.4, 36.07], [-2.3, 3.73, 34.79], [-5.16, 2.56, 34.73], [-6.52, 0.61, 32.87], [-3.67, 0.76, 32.95], [-2.2, 4.29, 33.0], [-5.02, 2.02, 32.94], [-3.85, 3.32, 32.28], [-1.07, 3.0, 32.31], [-12.55, 3.07, 49.42], [-15.39, 3.23, 49.43], [-14.18, 2.02, 48.71], [-0.0, 4.3, 48.7], [-15.48, 0.68, 48.75], [-12.65, 0.63, 48.76], [-16.93, 3.77, 46.9], [-14.1, 2.55, 46.9], [-15.02, 0.39, 45.56], [-12.19, 0.94, 45.55], [-16.46, 4.4, 45.15], [-13.63, 1.92, 45.16], [-12.76, 3.5, 44.4], [-15.59, 2.82, 44.39], [-16.69, 0.33, 43.3], [-13.86, 1.01, 43.3], [-12.99, 4.42, 42.53], [-15.81, 1.9, 42.53], [-14.43, 3.45, 42.14], [-0.25, 2.89, 42.15], [-15.28, 1.24, 40.82], [-12.46, 0.1, 40.82], [-13.33, 2.88, 39.49], [-16.17, 3.43, 39.48], [-14.77, 1.91, 39.1], [-0.6, 4.43, 39.1], [-16.74, 1.01, 38.33], [-13.9, 0.33, 38.33], [-15.0, 2.83, 37.23], [-0.83, 3.5, 37.25], [-16.97, 1.92, 36.5], [-14.13, 4.41, 36.46], [-12.74, 0.94, 36.07], [-15.57, 0.4, 36.08], [-13.66, 3.78, 34.71], [-16.47, 2.59, 34.78], [-0.85, 0.58, 32.94], [-15.06, 0.73, 32.91], [-13.57, 4.31, 32.9], [-16.4, 2.02, 32.99], [-15.28, 3.28, 32.24], [-12.43, 3.05, 32.16]], "relaxed_positions_A": [[-12.76, 4.88, 6.57], [-12.77, 1.92, 6.57], [-11.06, 0.9, 8.07], [-11.06, 3.4, 8.97], [-12.76, 0.9, 9.83], [-12.76, 3.39, 10.73], [-11.06, 2.37, 12.22], [-11.06, 4.4, 12.24], [-12.76, 1.03, 15.28], [-12.76, 3.06, 15.31], [-11.06, 2.03, 16.79], [-11.06, 4.53, 17.69], [-12.76, 2.03, 18.57], [-12.76, 4.53, 19.46], [-11.06, 3.51, 20.95], [-11.06, 0.55, 20.98], [-12.76, 2.17, 24.02], [-12.76, 4.2, 24.04], [-11.06, 3.17, 25.53], [-11.06, 0.7, 26.43], [-12.76, 3.17, 27.3], [-12.75, 0.69, 28.2], [-11.06, 4.56, 29.58], [-11.03, 1.59, 29.85], [-9.35, 4.88, 6.57], [-9.36, 1.92, 6.57], [-7.66, 0.9, 8.07], [-7.66, 3.4, 8.97], [-9.36, 0.9, 9.83], [-9.36, 3.39, 10.73], [-7.66, 2.37, 12.22], [-7.66, 4.4, 12.24], [-9.36, 1.03, 15.28], [-9.36, 3.06, 15.31], [-7.66, 2.03, 16.79], [-7.66, 4.53, 17.69], [-9.36, 2.03, 18.57], [-9.36, 4.53, 19.46], [-7.66, 3.51, 20.95], [-7.66, 0.55, 20.98], [-9.36, 2.17, 24.02], [-9.36, 4.2, 24.04], [-7.66, 3.17, 25.53], [-7.66, 0.65, 26.43], [-9.36, 3.17, 27.3], [-9.36, 0.67, 28.2], [-7.68, 4.75, 29.85], [-7.67, 1.78, 29.57], [-5.95, 4.88, 6.57], [-5.96, 1.92, 6.57], [-4.25, 0.9, 8.07], [-4.25, 3.4, 8.97], [-5.95, 0.9, 9.83], [-5.96, 3.39, 10.73], [-4.25, 2.37, 12.22], [-4.25, 4.4, 12.24], [-5.96, 1.03, 15.28], [-5.96, 3.06, 15.31], [-4.25, 2.03, 16.79], [-4.25, 4.53, 17.69], [-5.96, 2.03, 18.57], [-5.96, 4.53, 19.46], [-4.25, 3.51, 20.95], [-4.25, 0.55, 20.98], [-5.96, 2.17, 24.02], [-5.96, 4.2, 24.04], [-4.25, 3.17, 25.53], [-4.26, 0.7, 26.43], [-5.96, 3.17, 27.3], [-5.97, 0.67, 28.2], [-4.26, 4.57, 29.57], [-4.31, 1.6, 29.82], [-2.55, 4.88, 6.57], [-2.56, 1.92, 6.57], [-0.85, 0.9, 8.07], [-0.85, 3.4, 8.97], [-2.55, 0.9, 9.83], [-2.55, 3.39, 10.73], [-0.85, 2.37, 12.22], [-0.85, 4.4, 12.24], [-2.55, 1.03, 15.28], [-2.55, 3.06, 15.31], [-0.85, 2.03, 16.79], [-0.85, 4.53, 17.69], [-2.55, 2.03, 18.57], [-2.55, 4.53, 19.46], [-0.85, 3.51, 20.95], [-0.85, 0.55, 20.98], [-2.55, 2.17, 24.02], [-2.55, 4.2, 24.04], [-0.85, 3.17, 25.53], [-0.85, 0.67, 26.43], [-2.55, 3.17, 27.3], [-2.55, 0.69, 28.19], [-0.88, 4.67, 29.72], [-0.82, 1.72, 29.64], [-16.16, 4.88, 6.57], [-16.17, 1.92, 6.57], [-14.46, 0.9, 8.07], [-14.46, 3.4, 8.97], [-16.16, 0.9, 9.83], [-16.16, 3.39, 10.73], [-14.46, 2.37, 12.22], [-14.46, 4.4, 12.24], [-16.16, 1.03, 15.28], [-16.16, 3.06, 15.31], [-14.46, 2.03, 16.79], [-14.46, 4.53, 17.69], [-16.16, 2.03, 18.57], [-16.16, 4.53, 19.46], [-14.46, 3.51, 20.95], [-14.46, 0.55, 20.98], [-16.16, 2.17, 24.02], [-16.16, 4.2, 24.04], [-14.46, 3.17, 25.53], [-14.46, 0.67, 26.43], [-16.16, 3.17, 27.3], [-16.16, 0.66, 28.2], [-14.39, 4.73, 29.8], [-14.46, 1.76, 29.6], [-6.9, 3.07, 49.46], [-9.74, 3.23, 49.46], [-8.53, 2.02, 48.74], [-11.36, 4.3, 48.73], [-9.82, 0.68, 48.79], [-6.99, 0.63, 48.79], [-11.28, 3.77, 46.93], [-8.44, 2.55, 46.93], [-9.37, 0.39, 45.59], [-6.53, 0.94, 45.59], [-10.81, 4.4, 45.18], [-7.97, 1.92, 45.19], [-7.11, 3.5, 44.43], [-9.94, 2.82, 44.43], [-11.03, 0.33, 43.33], [-8.2, 1.01, 43.33], [-7.33, 4.42, 42.56], [-10.16, 1.9, 42.56], [-8.77, 3.45, 42.17], [-11.61, 2.89, 42.18], [-9.63, 1.24, 40.85], [-6.81, 0.1, 40.85], [-7.68, 2.88, 39.52], [-10.52, 3.43, 39.51], [-9.12, 1.91, 39.13], [-11.96, 4.43, 39.13], [-11.08, 1.01, 38.36], [-8.24, 0.33, 38.36], [-9.34, 2.83, 37.25], [-12.18, 3.5, 37.26], [-11.3, 1.93, 36.47], [-8.46, 4.4, 36.48], [-7.08, 0.94, 36.1], [-9.91, 0.4, 36.1], [-8.0, 3.8, 34.72], [-10.84, 2.53, 34.72], [-12.23, 0.61, 32.9], [-9.37, 0.73, 32.88], [-7.86, 4.31, 32.9], [-10.72, 2.02, 32.89], [-9.52, 3.28, 32.22], [-6.66, 3.04, 32.25], [-1.23, 3.07, 49.46], [-4.07, 3.23, 49.46], [-2.86, 2.02, 48.74], [-5.69, 4.3, 48.73], [-4.15, 0.68, 48.79], [-1.32, 0.63, 48.79], [-5.61, 3.77, 46.93], [-2.77, 2.55, 46.93], [-3.7, 0.39, 45.59], [-0.86, 0.94, 45.59], [-5.14, 4.4, 45.18], [-2.3, 1.92, 45.19], [-1.44, 3.5, 44.43], [-4.27, 2.82, 44.43], [-5.36, 0.33, 43.33], [-2.53, 1.01, 43.33], [-1.66, 4.42, 42.56], [-4.49, 1.9, 42.56], [-3.1, 3.45, 42.17], [-5.94, 2.89, 42.18], [-3.96, 1.24, 40.85], [-1.14, 0.1, 40.85], [-2.01, 2.88, 39.52], [-4.85, 3.43, 39.51], [-3.45, 1.91, 39.13], [-6.29, 4.43, 39.13], [-5.41, 1.01, 38.36], [-2.57, 0.33, 38.36], [-3.68, 2.82, 37.27], [-6.52, 3.5, 37.26], [-5.64, 1.93, 36.5], [-2.8, 4.41, 36.52], [-1.41, 0.94, 36.11], [-4.24, 0.4, 36.11], [-2.3, 3.74, 34.82], [-5.16, 2.56, 34.77], [-6.51, 0.61, 32.92], [-3.66, 0.75, 32.99], [-2.19, 4.3, 33.02], [-5.01, 2.03, 32.96], [-3.84, 3.32, 32.32], [-1.05, 3.02, 32.34], [-12.57, 3.07, 49.46], [-15.41, 3.23, 49.46], [-14.2, 2.02, 48.74], [-0.02, 4.3, 48.73], [-15.5, 0.68, 48.79], [-12.66, 0.63, 48.79], [-16.95, 3.77, 46.93], [-14.12, 2.55, 46.93], [-15.04, 0.39, 45.59], [-12.2, 0.94, 45.59], [-16.48, 4.4, 45.18], [-13.64, 1.92, 45.19], [-12.78, 3.5, 44.43], [-15.61, 2.82, 44.43], [-16.7, 0.33, 43.33], [-13.87, 1.01, 43.33], [-13.0, 4.42, 42.56], [-15.83, 1.9, 42.56], [-14.44, 3.45, 42.17], [-0.26, 2.89, 42.18], [-15.3, 1.24, 40.85], [-12.48, 0.1, 40.85], [-13.35, 2.88, 39.52], [-16.19, 3.43, 39.51], [-14.79, 1.91, 39.13], [-0.62, 4.43, 39.13], [-16.75, 1.01, 38.36], [-13.91, 0.33, 38.36], [-15.02, 2.83, 37.27], [-0.85, 3.5, 37.28], [-16.98, 1.92, 36.52], [-14.13, 4.4, 36.49], [-12.75, 0.94, 36.1], [-15.58, 0.4, 36.11], [-13.66, 3.77, 34.76], [-16.47, 2.59, 34.81], [-0.84, 0.59, 32.98], [-15.05, 0.72, 32.96], [-13.56, 4.31, 32.94], [-16.39, 2.02, 33.02], [-15.26, 3.27, 32.28], [-12.4, 3.06, 32.22]], "largest_force_eV_per_A": 0.018}, "notes_on_the_results": {"warnings": ["Alone, the slab of Nb₂O₅ has states deep in its gap, as a face that isn't fully reconstructed does. Its bare levels, the dipole and the work may therefore be far from a real surface's, and so may the line-up where the crystals hardly bond."]}, "run_times": ["structure search with the learned potential PET-MAD and D3 (246 atoms): 582 s on 16 vCPUs (AMD EPYC).", "r²SCAN+rVV10 potentials and edges of a bulk crystal in our DFT code, 2 runs (8 to 14 atoms): 4 to 8 s each on 16 vCPUs (AMD EPYC, Intel Xeon).", "HSE06 band edges of a bulk crystal in our DFT code, 2 runs (8 to 14 atoms): 6 to 19 s each on 16 vCPUs (AMD EPYC, Intel Xeon).", "r²SCAN+rVV10 relaxation of a slab in our DFT code, 3 runs (120 to 246 atoms): 133 to 2,167 s each on 16 vCPUs (Intel Xeon).", "r²SCAN+rVV10 single point of a slab in our DFT code, 3 runs (120 to 246 atoms): 43 to 357 s each on 16 vCPUs (AMD EPYC, Intel Xeon)."]}